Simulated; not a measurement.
{"reaction": "Hf(N(CH3)2)3Cp + SiH3OH → Hf(N(CH3)2)2(OSiH3)Cp + HN(CH3)2", "site": "SiH3OH stands for a lone silanol, in its smallest model. The surface is silica.", "what": "Exchange. It breaks Hf–N and H–O, and makes Hf–O and H–N.", "abbreviations": {"Cp": "cyclopentadienyl, C5H5"}, "about": "In area-selective deposition, unwanted growth often starts at a few sites or flaws of the surface that should stay bare. This is one first reaction at such a site, of a precursor, a fragment of one, an inhibitor, a co-reactant or a by-product. The second reactant is a small molecule that stands for one site of a surface, and its other groups only cap the bonds that would go on into the solid. It's free in the gas, so it lacks the solid's stiffness, crowding and neighbouring sites, and a cap that bends round and binds can set a value or a trend. Each molecule is taken as a monomer, though some dimerise, as many of Al's do. The entropies and rates are those of two free molecules, so they don't give a chance of sticking to a surface. The reaction was listed by rule, so the same pair may react faster in another way, and its molecules may never have been made. A complex may be held by a cap, and needn't be the lowest. Formulas show which atoms were joined at the start, and no multiple bonds.", "method": {"program": "PySCF 2.15.1, in Gaussian basis sets with density fitting. Elements beyond Kr have scalar-relativistic core potentials, and lighter ones no relativity.", "search": "The learned potential OrbMol-v2 searched each molecule's shapes, conformers and spins. It sought the path from random guesses with the bonds half made, and by drawing the free molecules together, and followed each saddle down on both sides. Isomers of one complex are taken to interconvert freely.", "structures": "The lowest few forms of each molecule and the lowest path's saddles were relaxed in ωB97X-D3(BJ), in def2-TZVP with def2-SVP on C and H. So were that path's intermediates, and the reactants' complex and the deepest one where the potential binds them by over 34 kJ/mol, in one whole spin. That functional also gave the harmonic vibrations (by finite differences), the dipoles, the Mayer bond orders and the Hirshfeld charges, whose free atoms are spherical, spin-restricted Hartree–Fock ones.", "energies": "Single points on those structures in def2-TZVPD, with no counterpoise correction. ωB97M-V is the main method, and each molecule has the spin that is lowest in it. Open shells are unrestricted, and so is a singlet saddle, pair's complex or molecule with a partly filled d shell, where ωB97X-D3(BJ) finds that lower. Those states were tested for stability only in that functional, from which the others start. The d⁰ molecules of Cr, Ru and Os were tested too, unless a doubt says otherwise, but are taken as open shells only where all four functionals prefer that by 8 kJ/mol or more, since exact exchange favours it. Other singlet molecules are restricted and untested. r²SCAN has no exact exchange, and usually puts barriers too low. Spin–orbit coupling is left out, but for the levels of free O, OH and halogen atoms, which are from separate first-order PBE0 runs in our DFT code.", "thermal_terms": "Ideal gases at 1 bar, of rigid rotors with unscaled harmonic vibrations, each in one conformer. The entropy of modes under about 100 cm⁻¹ is damped by Grimme's formula. All the methods share these terms.", "rates": "Transition-state theory from the free reactants over each saddle, with Eckart's tunnelling. That is in series with their meeting, as hard spheres 5 Å across, and with the products' parting, by detailed balance with such a meeting (or for a single product, with its falling apart at kT/h). They're forward rates, in the limit of high pressure, with any complex in a steady state. An error of 10 kJ/mol changes one eightfold at 300 °C. The shared entropies' error can be tenfold too, and isn't in the spread."}, "known_errors": ["Against measurements on small molecules, ωB97M-V missed three of our five marks. Its reaction enthalpies are off by 7 kJ/mol on average (8%) in 27 cases with no transition metal, which passed, and by 20 (24%) in 14 with one, which missed. Its 16 rates of abstraction are off threefold on average, which passed. Its 12 other rates are off twentyfold, and their changes between like cases by 106%, which missed. The worst are its only two of transition metals: Ti(NMe2)4 with NH3 is ten million times too slow, for no known reason, and Fe(CO)4 with H2, which changes spin, 20,000 times too fast. Its 20 activation energies are off by 7 kJ/mol (42%), which missed. In that order CCSD(T), which lacks that Ti case, is off by 6%, 16%, elevenfold, eightfold and 21%. Four more cases have no calculated rate. Nearly all the rates are of silanes and germanes, and none is of Mo, W, Ru, Rh or Ir, nor of an exchange between centres, a silylation, an addition to an oxo or a transfer of O.", "In 47 random cases with a rate, most of them small, a separate search from other random starts gave one over ten times higher in 1 (2%), by 300,000 times, and over ten times lower in 2.", "DFT refines only the potential's lowest saddle for a stage, unless that fails. ", "No site's model was checked against a measurement on a surface. So a small difference between two sites may be chance."], "molecules": {"Hf(N(CH3)2)3Cp": {"spin": "singlet", "reacting_bonds": ["Hf–N 2.05 Å, order 1.04"], "charges_e": ["Hf +0.63"], "dipole_D": 0.23, "symmetry_number": 1}, "SiH3OH": {"spin": "singlet", "reacting_bonds": ["H–O 0.96 Å, order 0.94"], "dipole_D": 1.35, "symmetry_number": 1}, "Hf(N(CH3)2)2(OSiH3)Cp": {"spin": "singlet", "reacting_bonds": ["Hf–O 1.99 Å, order 0.92"], "charges_e": ["Hf +0.66"], "dipole_D": 1.84, "symmetry_number": 1}, "HN(CH3)2": {"spin": "singlet", "reacting_bonds": ["H–N 1.01 Å, order 0.98"], "dipole_D": 1.07, "symmetry_number": 1}}, "reaction_enthalpy_at_298_K_kJ_mol": {"ωB97M-V": -95.1, "PW6B95-D3(BJ)": -95.9, "PBE0-D3(BJ)": -93.1, "r²SCAN-D4": -96.0, "range": "2.9 kJ/mol, 3% of their mean size", "signs": "agree"}, "of_which_zero_point_kJ_mol": 6.1, "reaction_entropy_at_298_K_J_mol_K": 4.7, "ωB97M-V_reaction_free_energy_at_1_bar_kJ_mol": {"100 °C": -96.5, "200 °C": -96.3, "300 °C": -95.9, "400 °C": -95.3}, "paths": [{"whole_spin": "singlet", "tries": 224, "path": "The lowest found. A lower one may exist.", "stages": [{"saddle_between": "the reactants' complex and the products' complex, by descents in DFT", "imaginary_mode_cm-1": "42i", "enthalpy_over_the_free_reactants_at_298_K_kJ_mol": {"ωB97M-V": -31.3, "PW6B95-D3(BJ)": -29.5, "PBE0-D3(BJ)": -28.5, "r²SCAN-D4": -29.9, "range": "2.8 kJ/mol, 9% of their mean size", "signs": "agree"}, "of_which_zero_point_kJ_mol": 7.8, "entropy_at_298_K_J_mol_K": -202.9, "parting": ["Hf–N 2.14 Å, order 0.78", "H–O 1.01 Å, order 0.78"], "forming": ["Hf–O 2.70 Å, order 0.25", "H–N 1.68 Å, order 0.11"], "charge_on_the_first_reactants_atoms_e": 0.07, "structure_Å": "Hf 0.00 0.00 0.00; C 2.73 -1.30 0.17; H 3.38 -1.84 0.88; H 2.06 -2.05 -0.28; H 3.37 -0.90 -0.64; N 1.96 -0.24 0.82; C 2.84 0.71 1.48; H 2.26 1.46 2.03; H 3.48 1.25 0.75; H 3.51 0.21 2.20; C 1.83 1.26 -2.13; H 2.49 1.29 -1.25; H 2.44 0.90 -2.99; H 1.53 2.30 -2.36; N 0.69 0.40 -1.90; C -0.18 0.36 -3.05; H 0.32 -0.08 -3.93; H -1.08 -0.25 -2.84; H -0.53 1.37 -3.35; C -2.45 -2.05 -0.24; H -2.52 -3.11 0.09; H -3.12 -1.94 -1.12; H -2.86 -1.43 0.57; N -1.09 -1.68 -0.55; C -0.52 -2.60 -1.52; H -1.15 -2.66 -2.43; H -0.43 -3.62 -1.11; H 0.48 -2.27 -1.85; C -1.11 2.23 -0.28; H -1.06 2.69 -1.26; C -0.17 2.39 0.77; H 0.73 3.00 0.73; C -0.60 1.61 1.87; H -0.09 1.49 2.82; C -1.80 0.95 1.50; H -2.36 0.26 2.13; C -2.12 1.34 0.17; H -2.97 0.99 -0.41; O 0.14 -1.36 2.33; H 1.03 -1.02 1.99; Si -0.15 -2.98 2.36; H 0.46 -3.58 3.58; H -1.62 -3.18 2.42; H 0.43 -3.68 1.19"}], "lowest_complexes_found": [{"what": "the products' complex", "enthalpy_over_the_free_reactants_at_298_K_kJ_mol": {"ωB97M-V": -141.1, "PW6B95-D3(BJ)": -136.5, "PBE0-D3(BJ)": -129.3, "r²SCAN-D4": -133.9, "range": "11.8 kJ/mol, 9% of their mean size", "signs": "agree"}, "entropy_at_298_K_J_mol_K": -195.6, "parting": ["Hf–N 2.52 Å, order 0.29", "H–O 2.58 Å, order 0.00"], "forming": ["Hf–O 2.04 Å, order 0.77", "H–N 1.02 Å, order 0.94"], "charge_on_the_first_reactants_atoms_e": 0.23}, {"what": "the reactants' complex", "enthalpy_over_the_free_reactants_at_298_K_kJ_mol": {"ωB97M-V": -59.4, "PW6B95-D3(BJ)": -59.2, "PBE0-D3(BJ)": -51.7, "r²SCAN-D4": -51.2, "range": "8.2 kJ/mol, 15% of their mean size", "signs": "agree"}, "entropy_at_298_K_J_mol_K": -226.5, "parting": ["Hf–N 2.07 Å, order 1.07", "H–O 0.96 Å, order 0.93"], "forming": ["Hf–O 2.26 Å, order 0.37", "H–N 3.08 Å, order 0.00"], "other_bonds_between_the_two": ["N–Si 1.98 Å, order 0.62"], "charge_on_the_first_reactants_atoms_e": 0.14}]}], "rates": {"°C": [100, 200, 300, 400], "log10_rate_constant_cm3_per_molecule_and_s": {"ωB97M-V": [-12.6, -13.4, -13.8, -14.1], "PW6B95-D3(BJ)": [-12.9, -13.6, -14.0, -14.2], "PBE0-D3(BJ)": [-13.0, -13.7, -14.1, -14.3], "r²SCAN-D4": [-12.8, -13.5, -13.9, -14.2], "range": [0.4, 0.3, 0.3, 0.2]}, "ωB97M-V_log10_chance_per_collision": [-3.2, -3.9, -4.4, -4.8], "ωB97M-V_limited_at_300_°C_by": "a saddle", "ωB97M-V_tunnelling_factor_at_the_highest_saddle": [1.0, 1.0, 1.0, 1.0]}, "doubts": ["Some of these results are doubtful; see the notes after them."], "notes_on_the_results": {"doubts": ["Its highest saddle lies below the free reactants in electronic energy, where transition-state theory overstates the rate. No barrier was sought on the way into the complex before it."]}, "run_times": ["search over shapes, conformers and spins, with the learned potential OrbMol-v2, 2 runs (34 to 38 atoms): 187 to 230 s each on 16 vCPUs (AMD EPYC, Intel Xeon).", "ωB97X-D3(BJ) relaxations and vibrations, and single points in four functionals, in PySCF, 2 runs (34 to 38 atoms): 5,289 to 7,710 s each on 16 vCPUs (AMD EPYC).", "search over shapes, conformers and spins, with the learned potential OrbMol-v2, 2 runs (6 to 10 atoms): 14 to 25 s each on 4 vCPUs (AMD EPYC).", "ωB97X-D3(BJ) relaxations and vibrations, and single points in four functionals, in PySCF, 2 runs (6 to 10 atoms): 55 to 95 s each on 4 vCPUs (AMD EPYC).", "search for a reaction's path, with the learned potential OrbMol-v2 (44 atoms): 4,050 s on 16 vCPUs (AMD EPYC).", "ωB97X-D3(BJ) saddle search and vibrations, and single points in four functionals, in PySCF (44 atoms): 26,342 s on 32 vCPUs (Intel Xeon).", "ωB97X-D3(BJ) relaxation of a complex, its vibrations, and single points in four functionals, in PySCF, 2 runs (44 atoms): 8,066 to 10,945 s each on 32 vCPUs (AMD EPYC, Intel Xeon).", "search for a reaction's path, with the learned potential OrbMol-v2 (44 atoms): 1,522 s on 32 vCPUs (Intel Xeon)."]}